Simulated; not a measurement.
{"material": "Pmmn Ag₃Sn(021) on P2₁2₁2₁ BaGeO₃(001)", "family": "metals on semiconductors and insulators", "design": {"substrate": "BaGeO3", "film": "Ag3Sn", "fit": 1}, "method": "One abrupt interface between two stoichiometric slabs in vacuum, at 0 K, with the film strained to the substrate. Indices are on the axes of each space group's standard setting. Each crystal was relaxed beforehand in r²SCAN+rVV10 in VASP. The learned potential PET-MAD ranked its faces and endings, and with D3 chose the arrangement, and but for magnetic metals and some other magnets set the film's thinning and inner displacements and each slab's far face, which DFT holds as they are. r²SCAN+rVV10 in our DFT code (PAW, 480 eV, dipole correction) relaxed up to 6 Å on each side of the interface, and the same atoms of each slab alone, for up to three pairs of endings. The values are those of the pair with the highest work of separation less the cost of its two cuts, which is the potential's less what the bare slabs gain in DFT. Band edges are those of the unstrained bulk crystals in HSE06, plus any spin–orbit shift from r²SCAN in VASP, lined up by the atoms' potentials in each slab's middle, and followed to the interface along any field there.", "check_against_measurements": {"summary": "The barriers were compared with published measurements on 249 pairs, whatever face was measured and with a pair's two barriers related by its measured gap, and were 0.45 eV off for electrons and 0.53 for holes (root mean square), with the largest misses on wide gaps. Their differences between two substrates under one metal beat predicting none, though for electrons only narrowly without the gaps of over 5 eV, but those between two metals on one substrate didn't: they were 0.44 eV off against 0.38, though 70% of those measured at 0.2 eV or more had the right sign. The works were compared with those of 62 pairs, mostly from liquid drops on ceramics or glass and then raised by 28% (the median by which the solid metals' calculated surface energies exceed their liquids' measured surface tensions), and were 0.76 J/m² too high on average, most of all on nitrides, SiC and diamond, and their differences were worse than predicting none (1.04 against 0.54 J/m²). The dipole is unchecked. Where two metals' barriers were calculated to differ by 0.65 eV or more, the measured difference was typically a third of that, so a ranking of metals is the calculation's, and may not hold in real contacts. The 25 electron barriers that were calculated at 0.6 eV or less, with 1.5 eV or more for holes, were 0.5 eV too low on average. About a fifth of the library was added after this comparison: most of its magnets, ordered alloys and semimetals, every crystal of over 24 atoms, and those with Pr, Nd or a noble gas. Eleven electron barriers with those metals, seven of them Cr's, were then 0.77 eV off, or 0.43 without Cr on BN, which was 2.2 eV too low. Three more were stopped unfinished.", "properties": {"electron barrier": {"bar": "missed, with an error in a change of substrate of 0.63 eV, against a bar of 0.40 and 1.31 for predicting no change", "least_change_taken_as_resolved": "0.65 eV"}, "hole barrier": {"bar": "missed, with an error in a change of substrate of 0.80 eV, against a bar of 0.40 and 1.71 for predicting no change", "least_change_taken_as_resolved": "0.8 eV"}}, "failed": {"a barrier's change between two metals on one substrate": "an error of 0.44 eV, against a bar of 0.40 and 0.38 for predicting no change", "work of separation": "an error in a change of 1.04 J/m², against a bar of 0.45 and 0.54 for predicting no change"}}, "known_limit": "Against measurements of liquid metals on crystals with a gap, this method's works of separation did worse than predicting no change. They are those of ideal, clean faces, and can be many times the measured ones, above all on diamond, SiC and nitrides.", "warnings": ["Nothing tests how far the two crystals would react in time, or whether this interface could be grown. Other faces, endings or oxygen contents can give very different values."], "substrate": {"formula": "BaGeO3", "space_group": "P2_12_12_1", "lattice_lengths_A": [4.594, 5.7, 12.793], "face": "(001)", "cells_in_the_ending": 1, "outer_planes_before_relaxing": "O, Ba at 0.5 Å, GeO at 1.2 Å, O at 1.6 Å", "on_the_relaxed_bare_face": "each element's outermost atom lies at a depth of 0.0 Å for O, 0.4 Å for Ba and 1.1 Å for Ge", "hse06_gap_eV": 5.51, "r2scan_rvv10_gap_without_spin_orbit_coupling_eV": 4.32, "spin_orbit_coupling_included": true, "bare_ionisation_energy_eV": 6.62, "bare_electron_affinity_eV": 1.11}, "film": {"formula": "Ag3Sn", "space_group": "Pmmn", "lattice_lengths_A": [4.764, 6.022, 5.165], "face": "(021)", "cells_in_the_ending": 1, "outer_planes_before_relaxing": "Ag₃Sn, Ag₃Sn at 0.9 Å, Ag₃Sn at 2.6 Å", "on_the_relaxed_bare_face": "each element's outermost atom lies at a depth of 0.0 Å for Sn and 0.4 Å for Ag", "note": "The lattice lengths are the unstrained crystal's, and the bare levels the strained film's.", "bare_work_function_eV": 4.4}, "fit": "1 cell of Ag₃Sn(021) on 2 of BaGeO₃(001), with [100] along [100], in 52.4 Å² and 100 atoms; the film is strained by −3.6% and −4.7% in the plane and +5.7% along its normal", "values": {"electron_barrier_eV": 1.31, "hole_barrier_eV": 4.2, "work_of_separation_J_per_m2": 0.78, "shortest_distance_across_A": 2.18, "interface_dipole_eV": 1.98}, "standard_errors": {}, "definitions": {"electron_barrier_eV": "The substrate's conduction edge less the Fermi level.", "hole_barrier_eV": "The Fermi level less the substrate's valence edge.", "work_of_separation_J_per_m2": "The energy to part the interface into two relaxed slabs, with the film still strained.", "shortest_distance_across_A": "The shortest distance between an atom of the substrate and one of the film.", "interface_dipole_eV": "How far joining raises the film's levels against the substrate's, from where a common vacuum level puts them."}, "search": ["the learned potential PET-MAD, with D3's dispersion, relaxed 32 placings, and has a work of separation of 0.87 J/m² for this one", "BaGeO₃ ends, before relaxing and in one cell of its face, in O, Ba at 0.5 Å, GeO at 1.2 Å, O at 1.6 Å", "Ag₃Sn ends, before relaxing and in one cell of its face, in Ag₃Sn, Ag₃Sn at 0.9 Å, Ag₃Sn at 2.6 Å"], "other_endings": [], "bonding": "shortest distance across 2.18 Å (Sn–O, the film's atom first); contacts within 1.17 times their covalent radii and 0.7 Å of both atoms' shortest: Sn–O 1.9 per nm² at 2.18 Å, Ag–O 1.9 per nm² at 2.34 Å, Ag–Ba 13.4 per nm² at 3.57–4.20 Å", "structure": {"cell_A": [[4.594, 0.0, 0.0], [0.0, 11.4, 0.0], [0.0, 0.0, 44.8]], "symbols": "O Ba O Ge O O Ge O Ba O O Ba O Ge O O Ge O Ba O O Ba O Ge O O Ge O Ba O O Ba O Ge O O Ge O Ba O O Ba O Ge O O Ge O Ba O O Ba O Ge O O Ge O Ba O Ag Sn Ag Ag Ag Ag Sn Ag Ag Sn Ag Ag Ag Ag Sn Ag Ag Sn Ag Ag Ag Ag Sn Ag Ag Sn Ag Ag Ag Ag Sn Ag Ag Sn Ag Ag Ag Ag Sn Ag", "substrate_atoms": 60, "positions_from_the_learned_potential_A": [[1.08, 5.24, 6.68], [3.3, 1.01, 7.08], [1.07, 2.3, 7.61], [0.78, 3.98, 7.79], [3.58, 4.01, 8.13], [1.28, 4.43, 9.49], [3.06, 4.56, 9.76], [3.35, 0.57, 9.85], [1.0, 1.8, 10.57], [3.4, 3.5, 11.07], [1.17, 0.64, 12.94], [3.55, 4.67, 13.42], [1.2, 3.45, 14.07], [1.49, 1.75, 14.22], [3.27, 1.65, 14.54], [0.98, 1.2, 15.86], [3.78, 1.1, 16.18], [3.49, 5.1, 16.33], [1.26, 3.88, 16.98], [3.47, 2.21, 17.46], [1.12, 5.01, 19.41], [3.32, 0.99, 19.77], [1.08, 2.2, 20.57], [0.78, 3.9, 20.67], [3.59, 4.0, 20.97], [1.29, 4.43, 22.33], [3.07, 4.57, 22.58], [3.39, 0.53, 22.76], [1.04, 1.66, 23.34], [3.43, 3.37, 23.79], [1.08, 10.94, 6.68], [3.3, 6.71, 7.08], [1.07, 8.0, 7.61], [0.78, 9.69, 7.79], [3.58, 9.71, 8.13], [1.28, 10.13, 9.49], [3.06, 10.26, 9.76], [3.35, 6.27, 9.85], [1.0, 7.5, 10.57], [3.4, 9.2, 11.07], [1.17, 6.34, 12.94], [3.55, 10.37, 13.42], [1.2, 9.15, 14.07], [1.49, 7.45, 14.22], [3.27, 7.35, 14.54], [0.98, 6.9, 15.86], [3.78, 6.8, 16.18], [3.49, 10.8, 16.33], [1.26, 9.58, 16.98], [3.47, 7.91, 17.46], [1.12, 10.71, 19.38], [3.33, 6.72, 19.79], [1.08, 7.92, 20.58], [0.78, 9.62, 20.66], [3.59, 9.75, 20.93], [1.29, 10.19, 22.3], [3.09, 10.24, 22.6], [3.38, 6.24, 22.74], [1.03, 7.46, 23.41], [3.42, 9.02, 23.74], [1.07, 10.79, 37.79], [1.07, 5.05, 38.12], [1.07, 2.26, 37.79], [1.07, 7.88, 37.75], [3.37, 6.44, 37.01], [3.37, 0.84, 37.03], [3.37, 9.32, 37.14], [3.37, 3.66, 36.96], [1.07, 6.49, 35.26], [1.07, 0.85, 35.21], [1.07, 9.36, 35.14], [1.07, 3.71, 35.2], [3.37, 2.25, 34.24], [3.37, 7.97, 34.34], [3.37, 5.1, 34.18], [3.37, 10.77, 34.25], [1.07, 2.26, 32.52], [1.07, 7.97, 32.52], [1.07, 5.1, 32.45], [1.07, 10.82, 32.46], [3.37, 9.36, 31.52], [3.37, 3.69, 31.54], [3.37, 0.82, 31.47], [3.37, 6.52, 31.46], [1.07, 9.39, 29.77], [1.07, 3.68, 29.77], [1.07, 0.79, 29.64], [1.07, 6.54, 29.73], [3.37, 5.09, 28.89], [3.37, 10.79, 28.83], [3.37, 7.96, 28.73], [3.37, 2.26, 28.81], [1.07, 5.07, 26.96], [1.07, 10.78, 26.92], [1.07, 7.9, 26.99], [1.07, 2.28, 26.98], [3.37, 0.82, 26.29], [3.36, 6.46, 26.23], [3.37, 3.68, 25.91], [3.36, 9.32, 26.03]], "relaxed_positions_A": [[1.08, 5.24, 6.68], [3.3, 1.01, 7.08], [1.07, 2.3, 7.61], [0.78, 3.98, 7.79], [3.58, 4.01, 8.13], [1.28, 4.43, 9.49], [3.06, 4.56, 9.76], [3.35, 0.57, 9.85], [1.0, 1.8, 10.57], [3.4, 3.5, 11.07], [1.17, 0.64, 12.94], [3.55, 4.67, 13.42], [1.2, 3.45, 14.07], [1.49, 1.75, 14.22], [3.27, 1.65, 14.54], [0.98, 1.2, 15.86], [3.78, 1.1, 16.18], [3.49, 5.1, 16.33], [1.26, 3.88, 16.98], [3.47, 2.21, 17.46], [1.1, 5.01, 19.37], [3.3, 1.0, 19.8], [1.06, 2.21, 20.52], [0.77, 3.9, 20.64], [3.58, 4.01, 20.94], [1.28, 4.43, 22.29], [3.06, 4.58, 22.57], [3.37, 0.55, 22.7], [1.03, 1.67, 23.35], [3.41, 3.37, 23.76], [1.08, 10.94, 6.68], [3.3, 6.71, 7.08], [1.07, 8.0, 7.61], [0.78, 9.69, 7.79], [3.58, 9.71, 8.13], [1.28, 10.13, 9.49], [3.06, 10.26, 9.76], [3.35, 6.27, 9.85], [1.0, 7.5, 10.57], [3.4, 9.2, 11.07], [1.17, 6.34, 12.94], [3.55, 10.37, 13.42], [1.2, 9.15, 14.07], [1.49, 7.45, 14.22], [3.27, 7.35, 14.54], [0.98, 6.9, 15.86], [3.78, 6.8, 16.18], [3.49, 10.8, 16.33], [1.26, 9.58, 16.98], [3.47, 7.91, 17.46], [1.1, 10.73, 19.34], [3.31, 6.73, 19.83], [1.07, 7.94, 20.51], [0.77, 9.63, 20.62], [3.58, 9.75, 20.9], [1.28, 10.2, 22.25], [3.07, 10.25, 22.56], [3.37, 6.26, 22.71], [1.02, 7.49, 23.43], [3.4, 9.03, 23.71], [1.07, 10.75, 37.74], [1.07, 5.01, 38.08], [1.07, 2.22, 37.74], [1.07, 7.84, 37.71], [3.37, 6.4, 36.97], [3.36, 0.79, 36.98], [3.37, 9.28, 37.09], [3.36, 3.62, 36.92], [1.07, 6.45, 35.21], [1.07, 0.81, 35.17], [1.07, 9.32, 35.1], [1.07, 3.67, 35.15], [3.37, 2.21, 34.2], [3.36, 7.92, 34.29], [3.37, 5.06, 34.14], [3.36, 10.73, 34.21], [1.07, 2.22, 32.48], [1.07, 7.92, 32.48], [1.07, 5.06, 32.4], [1.07, 10.78, 32.42], [3.37, 9.32, 31.48], [3.37, 3.65, 31.5], [3.37, 0.78, 31.42], [3.36, 6.48, 31.42], [1.07, 9.39, 29.71], [1.07, 3.67, 29.69], [1.07, 0.79, 29.59], [1.07, 6.53, 29.68], [3.37, 5.09, 28.84], [3.36, 10.78, 28.78], [3.36, 7.94, 28.73], [3.36, 2.25, 28.78], [1.07, 5.1, 26.88], [1.07, 10.79, 26.87], [1.06, 7.91, 26.98], [1.07, 2.3, 26.89], [3.36, 0.84, 26.26], [3.36, 6.48, 26.21], [3.37, 3.69, 25.92], [3.36, 9.33, 26.03]], "largest_force_eV_per_A": 0.054}, "run_times": ["structure search with the learned potential PET-MAD and D3 (100 atoms): 178 s on 16 vCPUs (AMD EPYC).", "r²SCAN+rVV10 potentials and edges of a bulk crystal in our DFT code (20 atoms): 19 s on 16 vCPUs (AMD EPYC).", "HSE06 band edges of a bulk crystal in our DFT code (20 atoms): 12 s on 60 vCPUs (AMD EPYC).", "r²SCAN+rVV10 relaxation of a slab in our DFT code, 3 runs (40 to 100 atoms): 34 to 530 s each on 16 vCPUs (AMD EPYC).", "r²SCAN+rVV10 single point of a slab in our DFT code, 3 runs (40 to 100 atoms): 92 to 492 s each on 16 vCPUs (Intel Xeon)."]}